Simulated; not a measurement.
{"property": "nucleation of a metal on a surface: a small cluster, flat against heaped", "metal": "Pd", "atoms": 2, "substrate": "Ta(110)", "series": ["Pd clusters on Ta(110), by the number of atoms", "Clusters of 2 atoms on Ta(110), by the metal", "Clusters of 2 Pd atoms, by the substrate"], "slab": "The slab was cut from the bulk crystal, and its lowest 48 atoms are held. Its cell has 96 atoms.", "method": "Plane-wave PAW DFT, with a dipole correction, a 3×3 k-mesh and 0.15 eV of Gaussian smearing, from which the energies are extrapolated to none. r²SCAN+rVV10 (cutoff 450 eV) chose the structures. RPBE (420 eV) and PBEsol (420 eV) relaxed those again wherever they give a value, with no wider search. Each of these has its own lattice constant. In the DFT code each final energy had a search for lower electronic states with collinear spins, which doesn't try every magnetic order. There is no spin–orbit, zero-point or thermal term, and no vibrations were calculated. The free atom is in each method's lowest state, which needn't be the real atom's.", "search": "The learned potentials PET-MAD-S v1.6.0 and PET-OMat-S v1.0.0 (with D3) relaxed 200 random, grown and altered starts, and any that split or came within 4.3 Å of its periodic image was dropped. r²SCAN+rVV10 at 450 eV on a 2×2 k-mesh shifted off Γ began to relax 5 of their low structures, and went on with 3, of which 1 had the full settings. A potential also chose some of the relaxations' steps, but every structure here ends on DFT's own forces (at most 0.06 eV/Å, or 0.08 in the other relaxed methods).", "definitions": "A cluster is heaped if an atom sits on top of others, or stands over 1.2 Å above one and clearly further from the slab, so an upright one counts. Any other is called flat, and can be tilted, puckered or even three-dimensional. Either may be a saddle. One under which a bond of the slab has parted counts apart, as reacted. Reactions, alloying and defects weren't searched for. But for their difference, the energies are of the lower of flat and heaped, and a positive binding is a gain.", "known_errors": "This method missed our own marks against measurements. In r²SCAN+rVV10, dimers' binding on metals had a median error of 47% (0.09 eV; always guessing the measured median gives 34%), too strong in 6 of 14, with the right sign in 10 of 11 changes over 0.1 eV. Lone atoms' binding, nearly all on metals, had a median error of 26% (0.53 eV; always guessing the measured median gives 15%), too strong in 21 of 26, with the right sign in 48 of 62 changes over 0.1 eV. Whether the flat cluster of six is the lower gave the observed wetting in 50 of 59 pairs, and wrongly said 'wets' in 9 and 'does not wet' in 0, while guessing that metals alone are wetted gets 50. No nitride, silica or passivated face was among these. A search of twice the effort from another seed, on 25 random pairs of this sort, ended over 0.1 eV lower for 8 of 129 structures and as much higher for 1 (by at most 1.2 eV, or 11% of that one's binding against free atoms). It found 6 forms that the first hadn't, and missed 3. With a denser mesh (and a metal one layer thicker) or a wider sheet, the binding per atom of 12 clusters of four against free atoms moved by at most 0.09 eV (2%). Heaped less flat moved by at most 0.11 eV (10% of its mean size), but for one case whose new search missed the lowest heap, by 2.0 eV.", "doubts": ["Bulk Pd is magnetic in r²SCAN+rVV10 and RPBE, which the real metal isn't."], "energies_eV": {"binding per atom, against lone adatoms": {"r²SCAN+rVV10": 0.01, "RPBE": -0.03, "PBEsol": 0.02}, "binding of the last atom, against a lone adatom": {"r²SCAN+rVV10": 0.01, "RPBE": -0.05, "PBEsol": 0.04}, "energy per atom over the bulk metal": {"r²SCAN+rVV10": -1.03, "RPBE": -1.25, "PBEsol": -0.95}, "binding per atom, against free atoms": {"r²SCAN+rVV10": 5.47, "RPBE": 4.35, "PBEsol": 5.39}}, "agreement_on_the_sign": {"binding per atom, against lone adatoms": "too close to tell, as a value is within 0.04 eV of zero"}, "forms_not_found": {"heaped": "The potentials' search gave no heaped structure, so DFT tried none."}, "structures_in_r²SCAN+rVV10": {"surface_cell_ang": [[11.41, -8.07], [7.61, 10.76]], "flat": {"shape": "a line", "raised_atoms": 0, "distances_between_neighbours_ang": [2.9], "each_atom's_nearest_in_the_slab_ang": ["Ta 2.56, Ta 2.58", "Ta 2.56, Ta 2.58"], "heights_over_the_clean_slab's_highest_atom_but_H_ang": [1.93, 1.93], "largest_move_of_a_slab_atom_but_H_ang": 0.09, "bader_charge_e": -1.49, "atoms'_Hirshfeld_moments_muB": [0.0, 0.0], "moment_of_the_cell_muB": 0.0, "work_function_eV": 4.76, "binding_within_the_cluster_lifted_off_and_frozen_eV": 1.05, "binding_of_that_frozen_cluster_to_the_slab_eV": 9.89, "distance_to_its_periodic_image_ang": 11.7, "atoms_from_its_middle_ang": ["Pd -0.44 1.38 0.00", "Pd 0.44 -1.38 0.00"], "nearest_slab_atoms_ang": ["Ta -0.52 -2.77 -1.92", "Ta 0.51 2.78 -1.93", "Ta -1.45 -0.07 -1.88", "Ta 1.44 0.08 -1.88", "Ta 2.34 -2.64 -1.86", "Ta -2.35 2.65 -1.86"]}}, "lone_adatom": {"binding_against_the_free_atom_eV": {"r²SCAN+rVV10": 5.46, "RPBE": 4.37, "PBEsol": 5.37}, "in_r²SCAN+rVV10": {"each_atom's_nearest_in_the_slab_ang": ["Ta 2.56, Ta 2.56, Ta 2.93, Ta 2.94"], "heights_over_the_clean_slab's_highest_atom_but_H_ang": [1.9], "largest_move_of_a_slab_atom_but_H_ang": 0.08, "bader_charge_e": -0.8, "atoms'_Hirshfeld_moments_muB": [0.0], "moment_of_the_cell_muB": 0.0, "work_function_eV": 4.85}}, "free_atom's_unpaired_electrons": {"r²SCAN+rVV10": 0.0, "RPBE": 0.0, "PBEsol": 0.0}, "bulk_metal_cohesive_energy_eV": {"r²SCAN+rVV10": 4.44, "RPBE": 3.09, "PBEsol": 4.44}, "clean_slab_in_r²SCAN+rVV10": {"work_function_eV": 4.99}, "run_times": ["search for a cluster's structures on the learned potential PET-MAD-S v1.6.0, 2 runs (97 to 98 atoms): 101 to 274 s each on 8 vCPUs (Intel Xeon).", "search for a cluster's structures on the learned potential PET-OMat-S v1.0.0, 2 runs (97 to 98 atoms): 94 to 175 s each on 8 vCPUs (AMD EPYC, Intel Xeon).", "r²SCAN+rVV10 points of a first look at a cluster (first steps chosen on PET-MAD-S v1.6.0, corrected to them), in the DFT code, 4 runs (97 to 98 atoms): 409 to 906 s each on 8 vCPUs (AMD EPYC, AMD EPYC 9755).", "relaxation of a cluster on the slab, with no result as it ran out of memory, 2 runs: 541 to 927 s each on 8 vCPUs (Intel Xeon).", "r²SCAN+rVV10 points of a first look at a cluster (first steps chosen on PET-OMat-S v1.0.0, corrected to them), in the DFT code, 2 runs (97 to 98 atoms): 210 to 508 s each on 16 vCPUs (AMD EPYC, AMD EPYC 9755).", "r²SCAN+rVV10 points of a first look at a cluster (first steps chosen on PET-OMat-S v1.0.0, corrected to them), in the DFT code, 3 runs (97 to 98 atoms): 519 to 1,042 s each on 8 vCPUs (AMD EPYC, AMD EPYC 9755, Intel Xeon).", "r²SCAN+rVV10 points that relax a cluster (first steps chosen on PET-MAD-S v1.6.0, corrected to them), in the DFT code, 2 runs (98 atoms): 704 to 1,183 s each on 8 vCPUs (AMD EPYC 9755).", "r²SCAN+rVV10 points that relax a cluster, with the search for lower states (first steps chosen on PET-MAD-S v1.6.0, corrected to them), in the DFT code (98 atoms): 2,798 s on 32 vCPUs (Intel Xeon).", "RPBE points that relax a cluster, with the search for lower states (first steps chosen on PET-MAD-S v1.6.0, corrected to them), in the DFT code (98 atoms): 1,395 s on 32 vCPUs (AMD EPYC 9755).", "PBEsol points that relax a cluster, with the search for lower states (first steps chosen on PET-MAD-S v1.6.0, corrected to them), in the DFT code (98 atoms): 824 s on 32 vCPUs (AMD EPYC 9755).", "r²SCAN+rVV10 single points of a cluster lifted off its slab, with the search for lower states, in the DFT code (2 atoms): 47 s on 8 vCPUs (AMD EPYC).", "r²SCAN+rVV10 relaxation of a bulk metal in the DFT code, 2 runs (1 atoms): 9 to 12 s each on 8 vCPUs (AMD EPYC).", "r²SCAN+rVV10 relaxation of a clean slab (96 atoms): 1,043 s on 32 vCPUs (AMD EPYC).", "test of whether clusters break a slab's bonds, on the learned potential PET-MAD-S v1.6.0 (100 atoms): 88 s on 4 vCPUs (Intel Xeon).", "test of whether clusters break a slab's bonds, on the learned potential PET-OMat-S v1.0.0 (100 atoms): 49 s on 4 vCPUs (Intel Xeon).", "r²SCAN+rVV10 points that relax a cluster (first steps chosen on PET-OMat-S v1.0.0, corrected to them), in the DFT code (97 atoms): 785 s on 8 vCPUs (AMD EPYC 9755).", "r²SCAN+rVV10 points that relax a cluster, with the search for lower states (first steps chosen on PET-OMat-S v1.0.0, corrected to them), in the DFT code (97 atoms): 1,201 s on 32 vCPUs (Intel Xeon).", "RPBE relaxation of a bulk metal in the DFT code, 2 runs (1 atoms): 9 to 12 s each on 8 vCPUs (AMD EPYC).", "RPBE relaxation of a clean slab, 2 runs (96 atoms): 118 to 890 s each on 16 vCPUs (AMD EPYC).", "RPBE points that relax a cluster, with the search for lower states (first steps chosen on PET-OMat-S v1.0.0, corrected to them), in the DFT code (97 atoms): 581 s on 32 vCPUs (Intel Xeon).", "PBEsol relaxation of a bulk metal in the DFT code, 2 runs (1 atoms): 7 to 8 s each on 8 vCPUs (AMD EPYC).", "PBEsol relaxation of a clean slab, 2 runs (96 atoms): 61 to 796 s each on 16 vCPUs (AMD EPYC).", "PBEsol points that relax a cluster, with the search for lower states (first steps chosen on PET-OMat-S v1.0.0, corrected to them), in the DFT code (97 atoms): 725 s on 32 vCPUs (AMD EPYC 9755).", "r²SCAN+rVV10 single point of a clean slab, with the search for lower states, in the DFT code (96 atoms): 1,718 s on 16 vCPUs (AMD EPYC).", "r²SCAN+rVV10 states of a free atom in the DFT code (1 atoms): 108 s on 8 vCPUs (AMD EPYC).", "RPBE single point of a clean slab, with the search for lower states, in the DFT code (96 atoms): 978 s on 16 vCPUs (AMD EPYC).", "RPBE states of a free atom in the DFT code (1 atoms): 18 s on 8 vCPUs (AMD EPYC).", "PBEsol single point of a clean slab, with the search for lower states, in the DFT code (96 atoms): 1,102 s on 16 vCPUs (AMD EPYC).", "PBEsol states of a free atom in the DFT code (1 atoms): 14 s on 8 vCPUs (AMD EPYC)."]}